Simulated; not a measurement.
{"material": "P4₂/mnm SnO₂(100) on P4/mmm K₂PtCl₄(111)", "family": "junctions of semiconductors and insulators", "design": {"substrate": "K2PtCl4", "film": "SnO2", "fit": 1}, "method": "One abrupt interface between two stoichiometric slabs in vacuum, at 0 K, with the film strained to the substrate. Indices are on the axes of each space group's standard setting. Each crystal was relaxed beforehand in r²SCAN+rVV10 in VASP. The learned potential PET-MAD ranked its faces and endings, and with D3 chose the arrangement, and but for magnetic metals and some other magnets set the film's thinning and inner displacements and each slab's far face, which DFT holds as they are. r²SCAN+rVV10 in our DFT code (PAW, 480 eV, dipole correction) relaxed up to 6 Å on each side of the interface, and the same atoms of each slab alone, for up to three pairs of endings. The values are those of the pair with the highest work of separation less the cost of its two cuts, which is the potential's less what the bare slabs gain in DFT. Band edges are those of the unstrained bulk crystals in HSE06, plus any spin–orbit shift from r²SCAN in VASP, lined up by the atoms' potentials in each slab's middle, and followed to the interface along any field there.", "check_against_measurements": {"summary": "The valence offsets were compared with published measurements on 103 pairs, whatever face was measured, and the conduction offsets on 40, many of them derived from measured gaps. They were 0.91 and 0.93 eV off (root mean square). Half of the valence offsets were within 0.38 eV, but 19 missed by over 1 eV, and the worst by 3.9 eV. Sorted afterwards, those with a face that is said to be made neutral by a partly filled plane, or with a warning of a field, did no better than predicting no change, and those with a gap of over 6 eV were about 1.2 eV off. The work and the dipole are unchecked. About a fifth of the library was added after this comparison: most of its magnets, ordered alloys and semimetals, every crystal of over 24 atoms, and those with Pr, Nd or a noble gas.", "properties": {"valence offset": {"bar": "missed, with a mean error in a change of 0.92 eV, against a bar of 0.35 and 1.76 for predicting no change", "least_change_taken_as_resolved": "0.95 eV"}, "conduction offset": {"bar": "missed, with a mean error in a change of 0.70 eV, against a bar of 0.35 and 1.42 for predicting no change", "least_change_taken_as_resolved": "0.95 eV"}}}, "warnings": ["Nothing tests how far the two crystals would react in time, or whether this interface could be grown. Other faces, endings or oxygen contents can give very different values."], "caution": "Some of these results are doubtful; see the notes after them.", "substrate": {"formula": "K2PtCl4", "space_group": "P4/mmm", "lattice_lengths_A": [6.973, 6.973, 4.049], "face": "(111)", "cells_in_the_ending": 1, "outer_planes_before_relaxing": "Cl, K₂PtCl₂ at 1.5 Å, Cl₂ at 3.0 Å (the cut goes through a plane of Cl₂, and leaves it partly filled, with Cl)", "on_the_relaxed_bare_face": "each element's outermost atom lies at a depth of 0.0 Å for Cl, 1.4 Å for Pt and 1.5 Å for K", "hse06_gap_eV": 3.07, "r2scan_rvv10_gap_without_spin_orbit_coupling_eV": 2.06, "spin_orbit_coupling_included": true, "bare_ionisation_energy_eV": 6.38, "bare_electron_affinity_eV": 3.31}, "film": {"formula": "SnO2", "space_group": "P4_2/mnm", "lattice_lengths_A": [4.752, 4.752, 3.205], "face": "(100)", "cells_in_the_ending": 1, "outer_planes_before_relaxing": "O, Sn at 0.9 Å, O at 1.8 Å, O at 2.4 Å", "on_the_relaxed_bare_face": "each element's outermost atom lies at a depth of 0.0 Å for O and 1.0 Å for Sn", "note": "The lattice lengths are the unstrained crystal's, and the bare levels the strained film's.", "hse06_gap_eV": 2.85, "r2scan_rvv10_gap_without_spin_orbit_coupling_eV": 1.75, "spin_orbit_coupling_included": true, "bare_ionisation_energy_eV": 9.4, "bare_electron_affinity_eV": 6.55}, "fit": "4 cells of SnO₂(100) on 1 of K₂PtCl₄(111), with [012] along [01-1], in 62.9 Å² and 138 atoms; the film is strained by +3.8% and −0.5% in the plane and −2.1% along its normal", "values": {"valence_offset_eV": -2.14, "conduction_offset_eV": -2.35, "work_of_separation_J_per_m2": 0.39, "shortest_distance_across_A": 2.69, "interface_dipole_eV": 0.88, "alignment": "staggered (type II), with the lower conduction edge in SnO₂ and the higher valence edge in K₂PtCl₄"}, "standard_errors": {}, "definitions": {"valence_offset_eV": "The film's valence edge less the substrate's.", "conduction_offset_eV": "The film's conduction edge less the substrate's.", "work_of_separation_J_per_m2": "The energy to part the interface into two relaxed slabs, with the film still strained.", "shortest_distance_across_A": "The shortest distance between an atom of the substrate and one of the film.", "interface_dipole_eV": "How far joining raises the film's levels against the substrate's, from where a common vacuum level puts them."}, "search": ["the learned potential PET-MAD, with D3's dispersion, relaxed 32 placings, and has a work of separation of 0.39 J/m² for this one", "K₂PtCl₄ ends, before relaxing and in one cell of its face, in Cl, K₂PtCl₂ at 1.5 Å, Cl₂ at 3.0 Å (the cut goes through a plane of Cl₂, and leaves it partly filled, with Cl)", "SnO₂ ends, before relaxing and in one cell of its face, in O, Sn at 0.9 Å, O at 1.8 Å, O at 2.4 Å"], "other_endings": [], "bonding": "shortest distance across 2.69 Å (Sn–Cl, the film's atom first); contacts within 1.17 times their covalent radii and 0.7 Å of both atoms' shortest: Sn–Cl 1.6 per nm² at 2.69 Å, O–K 3.2 per nm² at 2.71–2.73 Å", "structure": {"cell_A": [[8.063, 0.0, 0.0], [-2.033, 7.802, 0.0], [0.0, 0.0, 51.84]], "symbols": "Cl K K Pt Cl Cl Cl Cl K K Pt Cl Cl Cl Cl K K Pt Cl Cl Cl Cl K K Pt Cl Cl Cl Cl K K Pt Cl Cl Cl Cl K K Pt Cl Cl Cl O Sn O O Sn O O Sn O O Sn O O Sn O O Sn O O Sn O O Sn O O Sn O O Sn O O Sn O O Sn O O Sn O O Sn O O Sn O O Sn O O Sn O O Sn O O Sn O O Sn O O Sn O O Sn O O Sn O O Sn O O Sn O O Sn O O Sn O O Sn O O Sn O O Sn O O Sn O O Sn O", "substrate_atoms": 42, "positions_from_the_learned_potential_A": [[6.69, 1.06, 6.75], [4.21, 0.01, 8.23], [7.08, 3.72, 8.23], [-1.96, 7.74, 8.17], [1.51, 1.76, 8.15], [4.7, 5.9, 8.16], [-0.47, 6.59, 9.53], [4.65, 2.63, 9.9], [2.05, 1.49, 11.31], [5.1, 5.44, 11.32], [6.09, 1.53, 11.34], [-0.55, 3.36, 11.33], [2.64, 7.49, 11.33], [7.51, 0.42, 12.79], [2.65, 4.18, 12.98], [0.03, 3.09, 14.45], [3.05, 6.99, 14.45], [4.07, 3.09, 14.45], [5.48, 4.92, 14.45], [2.65, 1.26, 14.45], [5.48, 2.0, 15.92], [0.62, 5.75, 16.11], [6.06, 4.66, 17.58], [3.05, 0.76, 17.58], [2.03, 4.66, 17.58], [3.45, 6.49, 17.58], [0.62, 2.83, 17.58], [3.45, 3.57, 19.05], [-1.42, 7.32, 19.24], [4.03, 6.24, 20.74], [0.99, 2.34, 20.71], [0.01, 6.23, 20.71], [3.46, 0.26, 20.7], [6.65, 4.4, 20.72], [1.4, 5.16, 22.21], [6.6, 1.12, 22.41], [2.0, 7.77, 24.01], [-0.96, 3.94, 24.04], [-0.0, 0.03, 23.83], [1.43, 1.83, 23.68], [4.67, 5.96, 23.73], [-0.63, 6.87, 25.39], [1.98, 5.13, 45.09], [1.07, 6.56, 44.04], [3.01, 6.46, 43.17], [0.18, 5.42, 42.61], [0.86, 3.69, 41.7], [4.07, 0.02, 40.77], [1.8, 4.91, 40.31], [1.1, 6.61, 39.38], [2.93, 6.37, 38.45], [0.16, 5.4, 37.98], [0.86, 3.68, 37.05], [4.08, 0.02, 36.12], [1.8, 4.9, 35.66], [1.1, 6.61, 34.73], [2.93, 6.37, 33.8], [0.16, 5.4, 33.33], [0.86, 3.68, 32.4], [4.07, 0.03, 31.46], [1.79, 4.89, 30.99], [1.09, 6.6, 30.09], [2.92, 6.4, 29.17], [0.24, 5.49, 28.56], [0.83, 3.63, 27.78], [4.34, 0.36, 26.62], [4.5, 3.18, 45.09], [3.59, 4.61, 44.04], [5.53, 4.51, 43.17], [2.7, 3.47, 42.61], [3.38, 1.74, 41.7], [4.56, 5.88, 40.77], [4.32, 2.95, 40.31], [3.63, 4.66, 39.38], [5.45, 4.42, 38.45], [2.68, 3.45, 37.98], [3.38, 1.73, 37.05], [4.57, 5.87, 36.12], [4.32, 2.95, 35.66], [3.63, 4.66, 34.73], [5.45, 4.42, 33.8], [2.68, 3.45, 33.33], [3.38, 1.73, 32.4], [4.58, 5.89, 31.46], [4.32, 2.96, 31.01], [3.65, 4.68, 30.08], [5.5, 4.45, 29.15], [2.77, 3.53, 28.64], [3.36, 1.7, 27.77], [4.62, 6.02, 26.78], [-0.54, 7.08, 45.09], [0.58, 0.71, 44.04], [2.51, 0.61, 43.17], [5.72, 7.37, 42.61], [6.4, 5.64, 41.7], [1.55, 1.98, 40.77], [-0.72, 6.86, 40.31], [0.61, 0.76, 39.38], [2.44, 0.52, 38.45], [5.7, 7.35, 37.98], [6.4, 5.63, 37.05], [1.55, 1.97, 36.12], [-0.73, 6.85, 35.66], [0.61, 0.76, 34.73], [2.44, 0.52, 33.8], [5.7, 7.35, 33.33], [6.4, 5.63, 32.4], [1.56, 1.98, 31.46], [-0.74, 6.84, 30.99], [0.61, 0.75, 30.08], [2.45, 0.52, 29.14], [5.79, 7.46, 28.57], [6.37, 5.6, 27.66], [1.77, 2.25, 26.69], [7.03, 1.23, 45.09], [6.12, 2.66, 44.04], [-0.01, 2.56, 43.17], [5.23, 1.52, 42.61], [3.87, 7.59, 41.7], [-0.97, 3.93, 40.77], [6.85, 1.0, 40.31], [6.15, 2.71, 39.38], [-0.08, 2.47, 38.45], [5.21, 1.49, 37.98], [3.87, 7.59, 37.05], [-0.97, 3.92, 36.12], [6.85, 1.0, 35.66], [6.15, 2.71, 34.73], [-0.08, 2.47, 33.8], [5.21, 1.49, 33.33], [3.87, 7.59, 32.4], [-0.96, 3.94, 31.47], [6.84, 0.99, 31.0], [6.15, 2.72, 30.1], [-0.07, 2.48, 29.17], [5.27, 1.57, 28.64], [3.84, 7.54, 27.78], [-0.81, 4.05, 26.7]], "relaxed_positions_A": [[6.69, 1.06, 6.75], [4.21, 0.01, 8.23], [7.08, 3.72, 8.23], [-1.96, 7.74, 8.17], [1.51, 1.76, 8.15], [4.7, 5.9, 8.16], [-0.47, 6.59, 9.53], [4.65, 2.63, 9.9], [2.05, 1.49, 11.31], [5.1, 5.44, 11.32], [6.09, 1.53, 11.34], [-0.55, 3.36, 11.33], [2.64, 7.49, 11.33], [7.51, 0.42, 12.79], [2.65, 4.18, 12.98], [0.03, 3.09, 14.45], [3.05, 6.99, 14.45], [4.07, 3.09, 14.45], [5.48, 4.92, 14.45], [2.65, 1.26, 14.45], [5.48, 2.0, 15.92], [0.62, 5.75, 16.11], [6.06, 4.66, 17.58], [3.05, 0.76, 17.58], [2.03, 4.66, 17.58], [3.45, 6.49, 17.58], [0.62, 2.83, 17.58], [3.45, 3.57, 19.05], [-1.42, 7.32, 19.24], [4.01, 6.23, 20.71], [0.99, 2.35, 20.69], [-0.02, 6.25, 20.74], [3.44, 0.27, 20.73], [6.64, 4.41, 20.74], [1.38, 5.17, 22.23], [6.63, 1.09, 22.41], [1.98, 7.77, 23.93], [-0.98, 3.95, 23.97], [-0.02, 0.02, 23.88], [1.41, 1.83, 23.73], [4.64, 5.96, 23.77], [-0.64, 6.87, 25.48], [1.99, 5.14, 45.04], [1.08, 6.57, 43.99], [3.01, 6.47, 43.12], [0.19, 5.43, 42.56], [0.87, 3.7, 41.65], [4.08, 0.03, 40.72], [1.81, 4.91, 40.26], [1.11, 6.62, 39.33], [2.94, 6.38, 38.4], [0.17, 5.4, 37.94], [0.86, 3.69, 37.0], [4.08, 0.03, 36.07], [1.81, 4.9, 35.61], [1.11, 6.62, 34.68], [2.94, 6.38, 33.75], [0.17, 5.4, 33.29], [0.86, 3.69, 32.35], [4.07, 0.03, 31.43], [1.8, 4.9, 30.96], [1.1, 6.6, 30.04], [2.94, 6.43, 29.15], [0.25, 5.5, 28.52], [0.82, 3.63, 27.74], [4.33, 0.36, 26.59], [4.51, 3.19, 45.04], [3.6, 4.62, 43.99], [5.54, 4.52, 43.12], [2.71, 3.47, 42.56], [3.39, 1.75, 41.65], [4.57, 5.88, 40.72], [4.33, 2.96, 40.26], [3.63, 4.67, 39.33], [5.46, 4.43, 38.4], [2.69, 3.45, 37.94], [3.39, 1.74, 37.0], [4.58, 5.88, 36.07], [4.33, 2.95, 35.61], [3.63, 4.67, 34.68], [5.46, 4.43, 33.75], [2.69, 3.45, 33.29], [3.39, 1.74, 32.35], [4.58, 5.89, 31.43], [4.33, 2.97, 30.97], [3.66, 4.69, 30.03], [5.52, 4.47, 29.13], [2.77, 3.54, 28.6], [3.36, 1.7, 27.73], [4.58, 5.97, 26.8], [-0.54, 7.09, 45.04], [0.59, 0.72, 43.99], [2.52, 0.62, 43.12], [5.73, 7.38, 42.56], [6.4, 5.65, 41.65], [1.56, 1.98, 40.72], [-0.72, 6.86, 40.26], [0.62, 0.77, 39.33], [2.45, 0.53, 38.4], [5.71, 7.36, 37.94], [6.4, 5.64, 37.0], [1.56, 1.98, 36.07], [-0.72, 6.86, 35.61], [0.62, 0.77, 34.68], [2.45, 0.53, 33.75], [5.71, 7.36, 33.29], [6.4, 5.64, 32.35], [1.56, 1.97, 31.43], [-0.73, 6.85, 30.95], [0.61, 0.76, 30.04], [2.47, 0.53, 29.12], [5.79, 7.47, 28.53], [6.37, 5.61, 27.6], [1.75, 2.22, 26.68], [7.04, 1.24, 45.04], [6.13, 2.67, 43.99], [-0.0, 2.57, 43.12], [5.23, 1.52, 42.56], [3.88, 7.6, 41.65], [-0.97, 3.93, 40.72], [6.86, 1.01, 40.26], [6.16, 2.72, 39.33], [-0.08, 2.48, 38.4], [5.22, 1.5, 37.94], [3.88, 7.59, 37.0], [-0.96, 3.93, 36.07], [6.85, 1.0, 35.61], [6.16, 2.72, 34.68], [-0.08, 2.48, 33.75], [5.22, 1.5, 33.29], [3.88, 7.59, 32.35], [-0.96, 3.94, 31.44], [6.84, 1.0, 30.96], [6.16, 2.73, 30.05], [-0.05, 2.5, 29.16], [5.27, 1.58, 28.61], [3.85, 7.55, 27.74], [-0.84, 4.01, 26.69]], "largest_force_eV_per_A": 0.036}, "notes_on_the_results": {"warnings": ["K₂PtCl₄'s bare levels, and so the dipole, are those of its partly filled plane, and may be far from a real surface's. So may the line-up, where the crystals hardly bond."]}, "run_times": ["structure search with the learned potential PET-MAD and D3 (138 atoms): 318 s on 16 vCPUs (AMD EPYC).", "r²SCAN+rVV10 potentials and edges of a bulk crystal in our DFT code, 2 runs (6 to 7 atoms): 5 to 6 s each on 16 vCPUs (AMD EPYC, Intel Xeon).", "HSE06 band edges of a bulk crystal in our DFT code, 2 runs (6 to 7 atoms): 5 to 10 s each on 16 vCPUs (AMD EPYC, Intel Xeon).", "r²SCAN+rVV10 relaxation of a slab in our DFT code, 3 runs (42 to 138 atoms): 33 to 356 s each on 16 vCPUs (AMD EPYC, Intel Xeon).", "r²SCAN+rVV10 single point of a slab in our DFT code, 3 runs (42 to 138 atoms): 36 to 199 s each on 16 vCPUs (AMD EPYC)."]}